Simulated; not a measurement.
{"series": "Ordered monolayers: R = 1H,1H,2H,2H-perfluorohexyl; bare Ni(111); 3.21 molecules per nm²", "what_changes": "the head", "about": "These values are gathered from the members' own records, and the series may have further members that aren't given here. A pair of members is compared in the methods that have both. The methods disagree on it if two put it in opposite orders, each by more than any stated margin, and it's otherwise too close to tell if one is within that margin. Signs are counted likewise. A percentage is null where the mean size is within the margin. Agreement between methods doesn't show that they're right.", "quantities": [{"quantity": "the energy of the equation, per molecule, in eV", "methods_and_checks": ["Plane-wave PAW DFT in VASP 6.6.1, at 0 K with no vibrations. rev-vdW-DF2 relaxed the structures, and r²SCAN+rVV10, optB88-vdW and BEEF-vdW are single points on those. These calculations missed our marks against measured monolayers, as their changes of work function are off by 69 to 87%, mostly too negative, and their energies are unchecked. A second, harder search of 55 random layers found a packing over 0.1 eV lower for 3 of them, by up to 0.3 eV (16%). It moved their changes of work function, which depend strongly on the packing, by about 0.14 eV (12%) on average, and by up to 1.6 eV."], "members": [{"member": "R–COOH → RCOO* + ½ H₂", "rev-vdW-DF2": -1.23, "r²SCAN+rVV10": -1.61, "optB88-vdW": -1.6, "BEEF-vdW": -1.12}, {"member": "R–SH → RS* + ½ H₂", "rev-vdW-DF2": -2.19, "r²SCAN+rVV10": -2.4, "optB88-vdW": -2.43, "BEEF-vdW": -1.79}], "agreement": {"margin": 0.1, "all methods": {"on_each_member's_sign": {"agree": 2, "disagree": 0}, "on_each_pair's_order": {"agree": 1, "disagree": 0}}, "r²SCAN+rVV10 against rev-vdW-DF2": {"on_each_member's_sign": {"agree": 2, "disagree": 0}, "on_each_pair's_order": {"agree": 1, "disagree": 0}, "mean_difference": -0.295, "mean_absolute_difference_as_percent_of_the_mean_size": 17.3, "mean_absolute_difference_in_changes_between_members_as_percent_of_their_mean_size": 17.7}, "optB88-vdW against rev-vdW-DF2": {"on_each_member's_sign": {"agree": 2, "disagree": 0}, "on_each_pair's_order": {"agree": 1, "disagree": 0}, "mean_difference": -0.305, "mean_absolute_difference_as_percent_of_the_mean_size": 17.8, "mean_absolute_difference_in_changes_between_members_as_percent_of_their_mean_size": 13.5}, "BEEF-vdW against rev-vdW-DF2": {"on_each_member's_sign": {"agree": 2, "disagree": 0}, "on_each_pair's_order": {"agree": 1, "disagree": 0}, "mean_difference": 0.255, "mean_absolute_difference_as_percent_of_the_mean_size": 14.9, "mean_absolute_difference_in_changes_between_members_as_percent_of_their_mean_size": 30.2}}}, {"quantity": "the change of work function, in eV", "methods_and_checks": ["Plane-wave PAW DFT in VASP 6.6.1, at 0 K with no vibrations. rev-vdW-DF2 relaxed the structures, and r²SCAN+rVV10, optB88-vdW and BEEF-vdW are single points on those. These calculations missed our marks against measured monolayers, as their changes of work function are off by 69 to 87%, mostly too negative, and their energies are unchecked. A second, harder search of 55 random layers found a packing over 0.1 eV lower for 3 of them, by up to 0.3 eV (16%). It moved their changes of work function, which depend strongly on the packing, by about 0.14 eV (12%) on average, and by up to 1.6 eV."], "members": [{"member": "R–COOH → RCOO* + ½ H₂", "rev-vdW-DF2": 0.56, "r²SCAN+rVV10": 0.67, "optB88-vdW": 0.62, "BEEF-vdW": 0.76}, {"member": "R–SH → RS* + ½ H₂", "rev-vdW-DF2": -0.09, "r²SCAN+rVV10": 0.0, "optB88-vdW": -0.05, "BEEF-vdW": 0.08}], "agreement": {"margin": 0.3, "all methods": {"on_each_member's_sign": {"agree": 1, "disagree": 0, "too_close_to_tell": 1}, "on_each_pair's_order": {"agree": 1, "disagree": 0}}, "r²SCAN+rVV10 against rev-vdW-DF2": {"on_each_member's_sign": {"agree": 1, "disagree": 0, "too_close_to_tell": 1}, "on_each_pair's_order": {"agree": 1, "disagree": 0}, "mean_difference": 0.1, "mean_absolute_difference_as_percent_of_the_mean_size": 30.8, "mean_absolute_difference_in_changes_between_members_as_percent_of_their_mean_size": 3.1}, "optB88-vdW against rev-vdW-DF2": {"on_each_member's_sign": {"agree": 1, "disagree": 0, "too_close_to_tell": 1}, "on_each_pair's_order": {"agree": 1, "disagree": 0}, "mean_difference": 0.05, "mean_absolute_difference_as_percent_of_the_mean_size": 15.4, "mean_absolute_difference_in_changes_between_members_as_percent_of_their_mean_size": 3.1}, "BEEF-vdW against rev-vdW-DF2": {"on_each_member's_sign": {"agree": 1, "disagree": 0, "too_close_to_tell": 1}, "on_each_pair's_order": {"agree": 1, "disagree": 0}, "mean_difference": 0.185, "mean_absolute_difference_as_percent_of_the_mean_size": 56.9, "mean_absolute_difference_in_changes_between_members_as_percent_of_their_mean_size": 4.6}}}]}